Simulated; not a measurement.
{"formula": "La12Ru3In2", "space_group": "I4/mmm", "property": "orbital make-up of the electronic states", "method": {"name": "r²SCAN, with Löwdin's projections of the states", "program": "our DFT code", "known_error": "In our tests on 61 crystals, our DFT code and VASP agreed within 0.05 eV on a centre and 1 point on a share nine times in ten, but another choice of orbitals often changes a share by 10 to 60% of itself, and typically moves a centre by 0.1 eV, or by 0.3 for an early metal's d and 0.7 for a metal's p."}, "notes": ["Our DFT code projects the states on free atoms' orbitals, made orthogonal by Löwdin's method, and our own script averages over energy, so counts and shares are approximate.", "A shell's centre is the mean energy of the middle 80% of its filled states, over all its element's atoms, and its marks are the means around their 10% and 90% points. Its count includes its share of the bonds, so a formally empty shell has one too.", "Energies are from the Fermi level, and states are counted down to −12 eV, or −17 for La 5d, In 5s and In 5p. A shell may have gaps between its marks, so its centre is a mean and needn't be a level. Weight in a distant band can pull a mark far out, and the centre too.", "Densities of states are of both spins, and are converged to about 5%, except beside narrow peaks and in dips. Those at the Fermi level are averaged over about 0.1 eV, so beside a steep edge they take in its tail.", "The rest of the states lies in shells that aren't named, such as most elements' outer s, or in no orbital, as between the atoms. Most metals' empty p shells aren't projected on, so their neighbours' counts and shares take in part of that weight.", "The d shell of La is wide enough to take in part of the neighbours' states, so its weight in the filled states and at the Fermi level can be too high.", "The f shell of La is empty in the free atom, so its count is mixed in from other states, and its weight in the filled states and at the Fermi level depends much on the projection.", "These states are calculated without spin–orbit coupling, which would split In 5p."], "values": {"filled_shells": {"La 5d": {"electrons_per_atom": 2.1, "centre_eV": -1.49, "lower_mark_eV": -3.1, "upper_mark_eV": -0.3}, "La 4f": {"electrons_per_atom": 0.1, "centre_eV": -1.34, "lower_mark_eV": -2.6, "upper_mark_eV": -0.2}, "Ru 4d": {"electrons_per_atom": 7.3, "centre_eV": -2.11, "lower_mark_eV": -2.8, "upper_mark_eV": -1.2}, "In 5s": {"electrons_per_atom": 1.2, "centre_eV": -5.42, "lower_mark_eV": -5.6, "upper_mark_eV": -3.9}, "In 5p": {"electrons_per_atom": 2.2, "centre_eV": -1.32, "lower_mark_eV": -2.5, "upper_mark_eV": -0.4}}, "states_at_the_fermi_level_per_eV_per_atom": 1.07, "mean_states_per_eV_per_atom_in_ranges_from_the_fermi_level": {"−1.5 to 0 eV": 0.94, "−0.3 to 0 eV": 0.86, "0 to 0.3 eV": 1.0, "0 to 1.5 eV": 1.52}, "shares_at_the_fermi_level_percent": {"La 5d": 67, "Ru 4d": 10, "La 4f": 7, "In 5p": 6, "the rest": 11}, "states_at_the_fermi_level_per_eV_per_atom_of_its_element": {"La 5d": 1.01, "La 4f": 0.1, "Ru 4d": 0.6, "In 5s": 0.032, "In 5p": 0.51}}, "structure": {"cell": {"a": 10.185, "c": 10.411}, "sites": [["La", "8h", 0.3194, 0.3194, 0], ["La", "16n", 0, 0.2394, 0.185], ["Ru", "2a", 0, 0, 0], ["Ru", "4e", 0, 0, 0.3488], ["In", "4c", 0, 0.5, 0]], "relaxed_in": "r²SCAN", "starting_structure": "a guess, made by putting other elements into a known structure and scaling its cell"}, "ground_state": {"method": "r²SCAN", "program": "our DFT code", "energy_above_hull_meV_per_atom": 81, "magnetic_order": "none"}, "notes_on_the_results": {"notes": ["Within 1.5 eV of the Fermi level the density of states, per eV and atom and averaged over about 0.1 eV, is highest (2.07) at the upper end of that range. Within 1.5 eV of the Fermi level it is lowest (0.72) at −0.30 eV."]}, "run_times": {"this_property": ["Our DFT code, r²SCAN single point with density of states (17 atoms, 5×5×5 k-mesh, 9×9×9 k-mesh for the density of states): 1.7 min on 16 vCPUs (Intel Xeon)."]}}